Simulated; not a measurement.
{"subject": "The ideal tensile strength of the Σ9 (114)[1-10] symmetric tilt boundary of Mo (bcc), with N as an interstitial", "series": ["Tensile strength of the Σ9 (114)[1-10] symmetric tilt boundary of Mo (bcc) with guests, at 4.7 atoms per nm²", "Tensile strength of grain boundaries of Mo (bcc) with N"], "method": "Plane-wave PAW DFT in VASP 6.6.1 (our patched build, which its runs name), at 0 K, without vibrations or spin–orbit coupling. A periodic bicrystal is stretched along its boundaries' normal, with its width held at the bulk's and no shear strain, and its atoms are relaxed at each step. The strength is the highest normal stress on that path. r²SCAN, PBEsol and RPBE each have a path of their own, on their own lattice and with their own random shaking. The cell is too small for a crack or a dislocation to start locally, so this is an ideal strength, far above a real one. The cell has 36 sites, is 4.5 Å across at its narrowest, and has two equivalent boundaries about 14 Å apart. Their starting form was proposed by a search on potentials, relaxed by DFT in our DFT code, and scaled to VASP's lattice. Strains count from that clean cell's height. Each boundary has one N atom for every 0.21 nm², started at the site that was lowest for it in a wider cell, though another may be lower at this coverage. Whether so much would gather there isn't tested. A large guest's path starts compressed, and that of a small one on a site may start stretched. The clean boundary is pulled in the same cell, which may be wider than its smallest repeat, and so weaker. The steps are of 3% strain, until the stress has fallen by a fifth, or for three steps after its highest. A bicrystal goes on past such a fall while it has slid more than it has opened, and for up to six steps after its highest while its stress is rising again. Two more, of 1.5% and 0.75%, then start from the highest point so far, and from any earlier peak that it fell a fifth from. Each step's start is shaken by 0.02 Å, and relaxed without symmetry, by an optimiser of ours, to 0.008 eV/Å, or until its stress is 30% under the highest. So a stress that is marked as not fully relaxed shows only where we stopped, and might have fallen to nothing. No test for saddles follows, and the highest point usually lies slightly past an instability. The datasets are Mo_sv and N, the cutoff is 520 eV, and the Gaussian smearing is 0.15 eV. The bicrystal's mesh is 7×6×1. Stresses are corrected for the basis's own (Pulay) stress, which was found from the bulk's energies, and is +0.0 GPa in r²SCAN. The k-points that are listed for the lattice's runs are counted before the crystal's symmetry reduced them. The paths have no spin. r²SCAN's highest point is also solved from a start with parallel moments on its transition metals, though a rough first run in PBEsol can remove weak ones.", "known_errors": "In our tests, other shaking and a finer k-mesh changed 15 strengths of six boundaries by a median 2%, but one by over 10% (Cu with Bi), and moved Cu's stresses before the peak by up to 9% of its strength, and Al's by about 5%. Merely rerunning an Ir boundary that rearranges changed its strength by up to 12%. Doubling the cell's narrow side lowered the strength of Mo's Σ5 (310) by 11%, and made the Σ3 (111) of Mo and W give way sooner too, but didn't change that of NiAl's Σ5 (310). A second code, our DFT code, with the unstretched cell's height and shear relaxed, gave seven r²SCAN strengths from 5% lower to 0.5% higher. ", "lab_check": "This sort passed its lab check, of the sign of a guest's effect in metals, but with no margin. By the median of two or three boundaries, r²SCAN had the right sign for 36 of 37 pairs of guest and metal that mechanical tests find embrittled, and for 4 of 6 that they find strengthened. Three of those six changes are within 2% of zero, and it wrongly has Th weaken Ir by about 30%. Two more pairs had too few values. Most of the measurements are loose, and the strengths' sizes are unchecked.", "the_clean_boundary": {"strain_percent_and_stress_GPa": {"r²SCAN": [[0.0, 0.1], [3.0, 9.8], [6.0, 17.8], [9.0, 23.8], [12.0, 27.3], [12.75, 18.9, "not fully relaxed"], [13.5, 17.3, "not fully relaxed"], [15.0, 14.6, "not fully relaxed"]], "PBEsol": [[0.0, 0.2], [3.0, 10.2], [6.0, 18.5], [9.0, 24.8], [12.0, 29.0], [13.5, 29.6], [14.25, 17.3, "not fully relaxed"], [15.0, 14.3, "not fully relaxed"]], "RPBE": [[0.0, -0.3], [3.0, 8.7], [6.0, 16.1], [9.0, 21.6], [12.0, 24.8], [12.75, 24.6], [13.5, 16.4, "not fully relaxed"], [15.0, 15.5, "not fully relaxed"]]}, "strength_GPa": {"r²SCAN": 27.3, "PBEsol": 29.6, "RPBE": 24.8}, "r²SCAN_at_the_highest_stress": {"mean_sideways_stress_GPa": 14.5, "shear_stress_on_the_plane_GPa": 0.0}, "r²SCAN_structures": {"most_stretched_bond": {"atoms": "Mo–Mo", "length_A": {"at_0_percent": 3.12, "at_the_highest_stress": 3.89}, "its_nearer_atom_from_a_boundary_A": 0.3}, "roomiest_hole": {"at_0_percent": {"radius_to_the_nearest_nucleus_A": 2.1, "that_atom's_first_distance_from_a_boundary_A": 1}, "at_the_highest_stress": {"radius_to_the_nearest_nucleus_A": 2.4, "that_atom's_first_distance_from_a_boundary_A": 0}, "at_15_percent_not_fully_relaxed": {"radius_to_the_nearest_nucleus_A": 2.8, "that_atom's_first_distance_from_a_boundary_A": 3}}, "largest_sideways_slip_between_neighbours_A": {"at_the_highest_stress": 0.2, "at_15_percent_not_fully_relaxed": 0.6}}}, "the_boundary_with_N": {"strain_percent_and_stress_GPa": {"r²SCAN": [[0.0, -3.6], [3.0, 8.6], [6.0, 18.1], [9.0, 25.2], [12.0, 30.6], [12.75, 31.6], [13.5, 19.0, "not fully relaxed"], [15.0, 19.8, "not fully relaxed"]], "PBEsol": [[0.0, -3.8], [3.0, 8.6], [6.0, 18.3], [9.0, 25.6], [10.5, 28.5], [11.25, 29.7], [12.0, 23.6], [15.0, 20.6], [18.0, 15.0, "not fully relaxed"]], "RPBE": [[0.0, -3.6], [3.0, 7.5], [6.0, 16.1], [9.0, 22.5], [10.5, 25.1], [11.25, 26.2], [12.0, 18.7], [15.0, 15.2, "not fully relaxed"], [18.0, 14.5, "not fully relaxed"]]}, "strength_GPa": {"r²SCAN": 31.6, "PBEsol": 29.7, "RPBE": 26.2}, "r²SCAN_at_the_highest_stress": {"mean_sideways_stress_GPa": 17.5, "shear_stress_on_the_plane_GPa": 0.0}, "r²SCAN_structures": {"most_stretched_bond": {"atoms": "Mo–N", "length_A": {"at_0_percent": 2.23, "at_the_highest_stress": 2.62}, "its_nearer_atom_from_a_boundary_A": 0.1}, "roomiest_hole": {"at_0_percent": {"radius_to_the_nearest_nucleus_A": 1.9, "that_atom's_first_distance_from_a_boundary_A": 3}, "at_the_highest_stress": {"radius_to_the_nearest_nucleus_A": 2.1, "that_atom's_first_distance_from_a_boundary_A": 3}, "at_15_percent_not_fully_relaxed": {"radius_to_the_nearest_nucleus_A": 2.9, "that_atom's_first_distance_from_a_boundary_A": 3}}, "largest_sideways_slip_between_neighbours_A": {"at_the_highest_stress": 0.2, "at_15_percent_not_fully_relaxed": 1.1}}}, "result": {"strength_GPa": {"r²SCAN": 31.6, "PBEsol": 29.7, "RPBE": 26.2}, "change_from_the_clean_boundary_percent": {"r²SCAN": 15.6, "PBEsol": 0.3, "RPBE": 5.6}, "agreement": "The methods span 17% of the highest strength. In r²SCAN it's stronger than the clean boundary. In PBEsol and RPBE it's within 10% of the clean boundary, which is too close to tell."}, "structure": {"about": "The bicrystal at its highest stress, relaxed in r²SCAN, in Cartesian Å. Its boundaries began near 0.5 and 0.0 of its height.", "cell": [[4.462, 0.0, 0.0], [-2.231, 4.733, 0.0], [0.0, 0.0, 30.817]], "atoms": ["Mo 1.10 3.78 0.10", "Mo 1.20 1.12 0.13", "Mo -1.11 2.90 1.60", "Mo 3.35 0.37 2.55", "Mo 1.12 2.48 3.33", "Mo 1.13 -0.09 4.15", "Mo 3.35 2.01 4.97", "Mo 1.12 4.15 5.77", "Mo 1.12 1.54 6.61", "Mo -1.11 3.68 7.39", "Mo 3.35 1.06 8.24", "Mo 1.12 3.20 9.02", "Mo 1.12 0.58 9.85", "Mo -1.11 2.72 10.66", "Mo 3.35 0.09 11.48", "Mo 1.12 2.25 12.29", "Mo -1.11 4.37 13.08", "Mo 3.35 1.83 14.02", "Mo 1.14 0.96 15.52", "Mo 1.04 3.62 15.50", "Mo 3.35 1.84 17.01", "Mo -1.11 4.37 17.96", "Mo 1.12 2.25 18.74", "Mo 1.12 4.83 19.56", "Mo -1.11 2.73 20.38", "Mo 1.12 0.58 21.18", "Mo 1.12 3.19 22.02", "Mo 3.35 1.06 22.79", "Mo -1.11 3.68 23.65", "Mo 1.12 1.54 24.43", "Mo 1.12 4.15 25.26", "Mo 3.35 2.01 26.06", "Mo -1.11 4.64 26.89", "Mo 1.12 2.48 27.70", "Mo 3.35 0.36 28.48", "Mo -1.11 2.90 29.44", "N -1.03 3.53 15.49", "N 3.27 1.21 0.14"]}, "run_times": ["r²SCAN stresses of the perfect crystal, for its lattice, in VASP (1 atoms): 112 s on 16 vCPUs (AMD EPYC).", "PBEsol stresses of the perfect crystal, for its lattice, in VASP (1 atoms): 44 s on 16 vCPUs (AMD EPYC).", "RPBE stresses of the perfect crystal, for its lattice, in VASP (1 atoms): 45 s on 16 vCPUs (Intel Xeon).", "r²SCAN relaxation in VASP, 16 runs (36 to 38 atoms): 1,465 to 8,146 s each on 32 vCPUs (AMD EPYC, Intel Xeon).", "r²SCAN single point from other starting moments in VASP, 2 runs (36 to 38 atoms): 1,387 to 2,073 s each on 32 vCPUs (AMD EPYC, Intel Xeon).", "PBEsol relaxation in VASP, 17 runs (36 to 38 atoms): 829 to 9,894 s each on 32 vCPUs (AMD EPYC, Intel Xeon).", "RPBE relaxation in VASP, 17 runs (36 to 38 atoms): 650 to 6,672 s each on 32 vCPUs (AMD EPYC, Intel Xeon)."]}